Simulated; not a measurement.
{"material": "P6₃/mmc NiAs(10-10) on Fddd RuGa₂(111)", "family": "metals on semiconductors and insulators", "design": {"substrate": "RuGa2", "film": "NiAs", "fit": 1}, "method": "One abrupt interface between two stoichiometric slabs in vacuum, at 0 K, with the film strained to the substrate. Indices are on the axes of each space group's standard setting. Each crystal was relaxed beforehand in r²SCAN+rVV10 in VASP. The learned potential PET-MAD ranked its faces and endings, and with D3 chose the arrangement, and but for magnetic metals and some other magnets set the film's thinning and inner displacements and each slab's far face, which DFT holds as they are. r²SCAN+rVV10 in our DFT code (PAW, 480 eV, dipole correction) relaxed up to 6 Å on each side of the interface, and the same atoms of each slab alone, for up to three pairs of endings. The values are those of the pair with the highest work of separation less the cost of its two cuts, which is the potential's less what the bare slabs gain in DFT. Band edges are those of the unstrained bulk crystals in HSE06, plus any spin–orbit shift from r²SCAN in VASP, lined up by the atoms' potentials in each slab's middle, and followed to the interface along any field there.", "check_against_measurements": {"summary": "The barriers were compared with published measurements on 249 pairs, whatever face was measured and with a pair's two barriers related by its measured gap, and were 0.45 eV off for electrons and 0.53 for holes (root mean square), with the largest misses on wide gaps. Their differences between two substrates under one metal beat predicting none, though for electrons only narrowly without the gaps of over 5 eV, but those between two metals on one substrate didn't: they were 0.44 eV off against 0.38, though 70% of those measured at 0.2 eV or more had the right sign. The works were compared with those of 62 pairs, mostly from liquid drops on ceramics or glass and then raised by 28% (the median by which the solid metals' calculated surface energies exceed their liquids' measured surface tensions), and were 0.76 J/m² too high on average, most of all on nitrides, SiC and diamond, and their differences were worse than predicting none (1.04 against 0.54 J/m²). The dipole is unchecked. Where two metals' barriers were calculated to differ by 0.65 eV or more, the measured difference was typically a third of that, so a ranking of metals is the calculation's, and may not hold in real contacts. The 25 electron barriers that were calculated at 0.6 eV or less, with 1.5 eV or more for holes, were 0.5 eV too low on average. About a fifth of the library was added after this comparison: most of its magnets, ordered alloys and semimetals, every crystal of over 24 atoms, and those with Pr, Nd or a noble gas. Eleven electron barriers with those metals, seven of them Cr's, were then 0.77 eV off, or 0.43 without Cr on BN, which was 2.2 eV too low. Three more were stopped unfinished.", "properties": {"electron barrier": {"bar": "missed, with an error in a change of substrate of 0.63 eV, against a bar of 0.40 and 1.31 for predicting no change", "least_change_taken_as_resolved": "0.65 eV"}, "hole barrier": {"bar": "missed, with an error in a change of substrate of 0.80 eV, against a bar of 0.40 and 1.71 for predicting no change", "least_change_taken_as_resolved": "0.8 eV"}}, "failed": {"a barrier's change between two metals on one substrate": "an error of 0.44 eV, against a bar of 0.40 and 0.38 for predicting no change", "work of separation": "an error in a change of 1.04 J/m², against a bar of 0.45 and 0.54 for predicting no change"}}, "known_limit": "Against measurements of liquid metals on crystals with a gap, this method's works of separation did worse than predicting no change. They are those of ideal, clean faces, and can be many times the measured ones, above all on diamond, SiC and nitrides.", "warnings": ["Nothing tests how far the two crystals would react in time, or whether this interface could be grown. Other faces, endings or oxygen contents can give very different values."], "caution": "Some of these results are doubtful; see the notes after them.", "substrate": {"formula": "RuGa2", "space_group": "Fddd", "lattice_lengths_A": [4.714, 8.158, 8.668], "face": "(111)", "cells_in_the_ending": 1, "outer_planes_before_relaxing": "Ga, RuGa at 1.1 Å, RuGa at 2.3 Å", "on_the_relaxed_bare_face": "each element's outermost atom lies at a depth of 0.0 Å for Ga and 1.0 Å for Ru", "hse06_gap_eV": 0.59, "r2scan_rvv10_gap_without_spin_orbit_coupling_eV": 0.28, "spin_orbit_coupling_included": true, "bare_ionisation_energy_eV": 4.32, "bare_electron_affinity_eV": 3.73}, "film": {"formula": "NiAs", "space_group": "P6_3/mmc", "lattice_lengths_A": [3.593, 3.593, 4.999], "face": "(10-10)", "cells_in_the_ending": 1, "outer_planes_before_relaxing": "As, Ni₂ at 1.0 Å, As at 2.1 Å", "on_the_relaxed_bare_face": "each element's outermost atom lies at a depth of 0.0 Å for As and 1.1 Å for Ni", "note": "The lattice lengths are the unstrained crystal's, and the bare levels the strained film's.", "bare_work_function_eV": 5.05}, "fit": "4 cells of NiAs(10-10) on 3 of RuGa₂(111), with [1-21-3] along [01-1], in 67.7 Å² and 172 atoms; the film is strained by −1.7% and −4.2% in the plane and +3.0% along its normal", "values": {"electron_barrier_eV": 0.9, "hole_barrier_eV": -0.31, "work_of_separation_J_per_m2": 2.23, "shortest_distance_across_A": 2.37, "interface_dipole_eV": 0.41}, "standard_errors": {"electron_barrier_eV": 0.31, "hole_barrier_eV": 0.31, "interface_dipole_eV": 0.31}, "definitions": {"electron_barrier_eV": "The substrate's conduction edge less the Fermi level.", "hole_barrier_eV": "The Fermi level less the substrate's valence edge.", "work_of_separation_J_per_m2": "The energy to part the interface into two relaxed slabs, with the film still strained.", "shortest_distance_across_A": "The shortest distance between an atom of the substrate and one of the film.", "interface_dipole_eV": "How far joining raises the film's levels against the substrate's, from where a common vacuum level puts them.", "standard_errors": "Rough allowances for tied endings, a field in a slab, charge in r²SCAN's bands or a semimetal's gap on the k-mesh. They aren't statistical, and leave out the method's own error."}, "search": ["the learned potential PET-MAD, with D3's dispersion, relaxed 32 placings, and has a work of separation of 2.41 J/m² for this one", "RuGa₂ ends, before relaxing and in one cell of its face, in Ga, RuGa at 1.1 Å, RuGa at 2.3 Å", "NiAs ends, before relaxing and in one cell of its face, in As, Ni₂ at 1.0 Å, As at 2.1 Å"], "other_endings": [], "bonding": "shortest distance across 2.37 Å (Ni–Ga, the film's atom first); contacts within 1.17 times their covalent radii and 0.7 Å of both atoms' shortest: Ni–Ga 10.3 per nm² at 2.37–2.64 Å, As–Ru 5.9 per nm² at 2.48–2.78 Å, As–Ga 7.4 per nm² at 2.53–2.73 Å", "structure": {"cell_A": [[-3.532, 4.791, 0.0], [-10.601, -4.791, 0.0], [0.0, 0.0, 48.0]], "symbols": "Ga Ga Ru Ru Ga Ga Ga Ga Ru Ru Ga Ga Ga Ga Ru Ru Ga Ga Ga Ga Ru Ru Ga Ga Ga Ga Ru Ru Ga Ga Ga Ga Ru Ru Ga Ga Ga Ga Ru Ru Ga Ga Ga Ga Ru Ru Ga Ga Ga Ga Ru Ru Ga Ga Ga Ga Ru Ru Ga Ga Ga Ga Ru Ru Ga Ga Ga Ga Ru Ru Ga Ga Ga Ga Ru Ru Ga Ga Ga Ga Ru Ru Ga Ga Ga Ga Ru Ru Ga Ga Ga Ga Ru Ru Ga Ga Ga Ga Ru Ru Ga Ga Ga Ga Ru Ru Ga Ga As Ni Ni As As Ni Ni As As Ni Ni As As Ni Ni As As Ni Ni As As Ni Ni As As Ni Ni As As Ni Ni As As Ni Ni As As Ni Ni As As Ni Ni As As Ni Ni As As Ni Ni As As Ni Ni As As Ni Ni As As Ni Ni As", "substrate_atoms": 108, "positions_from_the_learned_potential_A": [[-7.04, 3.11, 6.89], [-5.57, 0.53, 7.48], [-4.69, 2.87, 7.92], [-3.51, -0.05, 8.96], [-7.03, 2.15, 9.2], [-4.7, 4.22, 10.04], [-4.66, 1.66, 10.39], [-3.5, -1.17, 11.31], [-7.04, 1.07, 11.65], [-4.7, 3.03, 12.54], [-4.72, 0.5, 12.84], [-7.07, 2.46, 13.76], [-2.33, -0.09, 14.09], [-4.68, 1.87, 15.01], [-4.7, -0.67, 15.31], [-7.06, 1.3, 16.23], [-5.9, 3.55, 16.53], [-4.72, 0.72, 17.45], [-4.69, -1.83, 17.78], [-7.04, 0.13, 18.7], [-5.88, 2.39, 19.0], [-4.7, -0.44, 19.92], [-8.25, 1.81, 20.22], [-2.37, -1.02, 21.15], [-5.87, 1.22, 21.47], [-4.69, -1.61, 22.4], [-8.24, 0.65, 22.69], [-5.89, 2.61, 23.59], [-5.9, 0.11, 23.99], [-8.32, 1.99, 24.85], [-3.51, -0.62, 25.26], [-5.91, 1.47, 26.38], [-4.69, 3.67, 26.28], [-8.32, 0.88, 27.27], [-3.79, -1.59, 27.91], [-6.31, -0.38, 28.66], [-2.33, 3.11, 6.89], [-0.86, 0.53, 7.48], [-10.58, -1.92, 7.92], [-12.93, -0.05, 8.96], [-2.32, 2.15, 9.2], [-10.59, -0.57, 10.04], [-10.55, -3.13, 10.39], [-12.92, -1.17, 11.31], [-2.33, 1.07, 11.65], [-10.59, -1.76, 12.54], [-10.61, -4.29, 12.84], [-2.36, 2.46, 13.76], [-11.75, -0.09, 14.09], [-10.57, -2.92, 15.01], [-3.52, 4.13, 15.31], [-2.35, 1.3, 16.23], [-11.79, -1.24, 16.53], [-10.61, -4.07, 17.45], [-3.51, 2.96, 17.78], [-2.33, 0.13, 18.7], [-11.77, -2.4, 19.0], [-3.53, 4.35, 19.92], [-3.54, 1.81, 20.22], [-11.79, -1.02, 21.15], [-1.15, 1.22, 21.47], [-3.51, 3.18, 22.4], [-3.53, 0.65, 22.69], [-11.77, -2.19, 23.57], [-1.25, 0.09, 23.93], [-3.61, 1.93, 24.86], [-12.98, -0.57, 25.04], [-1.14, 1.38, 26.18], [-10.64, -1.12, 26.26], [-3.47, 0.82, 27.36], [-2.47, 3.14, 27.43], [-0.95, -0.27, 28.57], [-8.22, -1.68, 6.89], [-10.28, 0.53, 7.48], [-5.87, -1.92, 7.92], [-8.22, -0.05, 8.96], [-8.21, -2.64, 9.2], [-5.87, -0.57, 10.04], [-9.37, 1.66, 10.39], [-8.21, -1.17, 11.31], [-11.75, 1.07, 11.65], [-5.88, -1.76, 12.54], [-9.43, 0.5, 12.84], [-8.25, -2.33, 13.76], [-7.04, -0.09, 14.09], [-9.39, 1.87, 15.01], [-9.41, -0.67, 15.31], [-8.24, -3.5, 16.23], [-7.08, -1.24, 16.53], [-9.43, 0.72, 17.45], [-9.4, -1.83, 17.78], [-11.75, 0.13, 18.7], [-7.06, -2.4, 19.0], [-9.42, -0.44, 19.92], [-9.43, -2.98, 20.22], [-7.08, -1.02, 21.15], [-10.58, 1.22, 21.47], [-9.4, -1.61, 22.4], [-9.42, -4.14, 22.69], [-7.05, -2.17, 23.58], [-10.62, 0.11, 23.95], [-9.43, -2.79, 24.82], [-8.24, -0.55, 25.14], [-10.61, 1.46, 26.31], [-5.91, -1.07, 26.33], [-9.41, -3.97, 27.18], [-8.49, -1.62, 27.63], [-10.99, -0.4, 28.56], [-11.1, -0.61, 41.11], [-2.27, 3.01, 40.02], [-12.86, 0.57, 40.02], [-11.1, -3.0, 39.12], [-12.87, -0.6, 37.99], [-4.03, 2.99, 36.95], [-0.5, 0.6, 36.95], [-9.33, -3.0, 35.87], [-11.1, -0.6, 34.86], [-2.27, 2.99, 33.81], [-9.32, -4.19, 33.77], [-11.11, -2.96, 32.73], [-12.86, -0.61, 31.69], [-11.08, -1.82, 30.56], [-11.09, 0.58, 30.71], [-9.36, -3.16, 29.54], [-4.03, 4.18, 41.11], [-5.8, 3.01, 40.02], [-2.26, 0.57, 40.02], [-4.03, 1.79, 39.12], [-2.27, -0.6, 37.99], [-4.03, -1.8, 36.95], [-4.03, 0.6, 36.95], [-2.27, 1.79, 35.87], [-4.03, 4.19, 34.86], [-5.81, 2.98, 33.77], [-2.27, 0.59, 33.8], [-4.04, 1.76, 32.71], [-2.35, -0.63, 31.7], [-4.06, 3.02, 30.71], [-0.57, 0.6, 30.74], [-2.36, 1.76, 29.55], [-4.03, -0.61, 41.11], [-5.8, -1.78, 40.02], [-5.8, 0.57, 40.02], [-7.57, 1.79, 39.12], [-5.8, -0.6, 37.99], [-7.57, -1.8, 36.95], [-7.56, 0.6, 36.95], [-5.8, 1.79, 35.87], [-4.03, -0.6, 34.86], [-5.78, -1.81, 33.78], [-5.8, 0.59, 33.81], [-7.58, 1.75, 32.71], [-5.79, -0.6, 31.71], [-4.12, -1.84, 30.66], [-4.08, 0.58, 30.57], [-5.76, 1.96, 29.55], [-7.57, -0.61, 41.11], [-9.34, -1.78, 40.02], [-9.33, 0.57, 40.02], [-7.57, -3.0, 39.12], [-9.33, -0.6, 37.99], [-11.1, -1.8, 36.95], [-11.1, 0.6, 36.95], [-9.33, 1.79, 35.87], [-7.57, -0.6, 34.86], [-9.32, -1.8, 33.78], [-9.35, 0.59, 33.79], [-7.55, -2.96, 32.68], [-9.29, -0.67, 31.61], [-7.45, -1.83, 30.44], [-7.51, 0.56, 30.64], [-9.26, 1.63, 29.46]], "relaxed_positions_A": [[-7.04, 3.11, 6.89], [-5.57, 0.53, 7.48], [-4.69, 2.87, 7.92], [-3.51, -0.05, 8.96], [-7.03, 2.15, 9.2], [-4.7, 4.22, 10.04], [-4.66, 1.66, 10.39], [-3.5, -1.17, 11.31], [-7.04, 1.07, 11.65], [-4.7, 3.03, 12.54], [-4.72, 0.5, 12.84], [-7.07, 2.46, 13.76], [-2.33, -0.09, 14.09], [-4.68, 1.87, 15.01], [-4.7, -0.67, 15.31], [-7.06, 1.3, 16.23], [-5.9, 3.55, 16.53], [-4.72, 0.72, 17.45], [-4.69, -1.83, 17.78], [-7.04, 0.13, 18.7], [-5.88, 2.39, 19.0], [-4.7, -0.44, 19.92], [-8.25, 1.81, 20.22], [-2.37, -1.02, 21.15], [-5.87, 1.22, 21.47], [-4.69, -1.61, 22.4], [-8.24, 0.65, 22.69], [-5.88, 2.62, 23.62], [-5.85, 0.11, 23.98], [-8.24, 2.04, 24.82], [-3.48, -0.57, 25.31], [-5.9, 1.49, 26.33], [-4.65, 3.7, 26.34], [-8.26, 0.9, 27.23], [-3.75, -1.54, 27.92], [-6.47, -0.4, 28.62], [-2.33, 3.11, 6.89], [-0.86, 0.53, 7.48], [-10.58, -1.92, 7.92], [-12.93, -0.05, 8.96], [-2.32, 2.15, 9.2], [-10.59, -0.57, 10.04], [-10.55, -3.13, 10.39], [-12.92, -1.17, 11.31], [-2.33, 1.07, 11.65], [-10.59, -1.76, 12.54], [-10.61, -4.29, 12.84], [-2.36, 2.46, 13.76], [-11.75, -0.09, 14.09], [-10.57, -2.92, 15.01], [-3.52, 4.13, 15.31], [-2.35, 1.3, 16.23], [-11.79, -1.24, 16.53], [-10.61, -4.07, 17.45], [-3.51, 2.96, 17.78], [-2.33, 0.13, 18.7], [-11.77, -2.4, 19.0], [-3.53, 4.35, 19.92], [-3.54, 1.81, 20.22], [-11.79, -1.02, 21.15], [-1.15, 1.22, 21.47], [-3.51, 3.18, 22.4], [-3.53, 0.65, 22.69], [-11.77, -2.2, 23.6], [-1.24, 0.09, 23.92], [-3.58, 1.97, 24.86], [-12.97, -0.53, 25.04], [-1.1, 1.39, 26.17], [-10.62, -1.1, 26.27], [-3.51, 0.89, 27.48], [-2.34, 3.16, 27.42], [-0.78, -0.28, 28.61], [-8.22, -1.68, 6.89], [-10.28, 0.53, 7.48], [-5.87, -1.92, 7.92], [-8.22, -0.05, 8.96], [-8.21, -2.64, 9.2], [-5.87, -0.57, 10.04], [-9.37, 1.66, 10.39], [-8.21, -1.17, 11.31], [-11.75, 1.07, 11.65], [-5.88, -1.76, 12.54], [-9.43, 0.5, 12.84], [-8.25, -2.33, 13.76], [-7.04, -0.09, 14.09], [-9.39, 1.87, 15.01], [-9.41, -0.67, 15.31], [-8.24, -3.5, 16.23], [-7.08, -1.24, 16.53], [-9.43, 0.72, 17.45], [-9.4, -1.83, 17.78], [-11.75, 0.13, 18.7], [-7.06, -2.4, 19.0], [-9.42, -0.44, 19.92], [-9.43, -2.98, 20.22], [-7.08, -1.02, 21.15], [-10.58, 1.22, 21.47], [-9.4, -1.61, 22.4], [-9.42, -4.14, 22.69], [-7.04, -2.17, 23.6], [-10.62, 0.1, 23.92], [-9.41, -2.77, 24.8], [-8.21, -0.49, 25.07], [-10.55, 1.46, 26.19], [-5.88, -1.06, 26.34], [-9.34, -3.94, 27.23], [-8.45, -1.59, 27.45], [-10.77, -0.33, 28.56], [-10.7, -0.54, 41.16], [-1.87, 3.07, 40.07], [-12.47, 0.63, 40.07], [-10.7, -2.94, 39.16], [-12.47, -0.54, 38.04], [-3.64, 3.05, 37.0], [-0.1, 0.66, 37.0], [-8.94, -2.94, 35.92], [-10.7, -0.54, 34.91], [-1.87, 3.05, 33.84], [-8.94, -4.13, 33.81], [-10.71, -2.9, 32.73], [-12.49, -0.53, 31.73], [-10.65, -1.72, 30.63], [-10.7, 0.65, 30.74], [-8.97, -3.07, 29.55], [-3.63, 4.25, 41.16], [-5.4, 3.07, 40.07], [-1.87, 0.63, 40.07], [-3.64, 1.85, 39.16], [-1.87, -0.54, 38.04], [-3.64, -1.74, 37.0], [-3.63, 0.66, 37.0], [-1.87, 1.86, 35.92], [-3.63, 4.25, 34.91], [-5.4, 3.04, 33.84], [-1.86, 0.65, 33.8], [-3.64, 1.82, 32.73], [-1.93, -0.59, 31.73], [-3.67, 3.08, 30.72], [-0.21, 0.69, 30.7], [-1.98, 1.88, 29.57], [-3.64, -0.54, 41.16], [-5.41, -1.72, 40.07], [-5.4, 0.63, 40.07], [-7.17, 1.85, 39.16], [-5.4, -0.54, 38.04], [-7.17, -1.74, 37.0], [-7.17, 0.66, 37.0], [-5.4, 1.86, 35.92], [-3.64, -0.54, 34.91], [-5.37, -1.74, 33.79], [-5.42, 0.65, 33.8], [-7.15, 1.86, 32.69], [-5.36, -0.58, 31.69], [-3.65, -1.79, 30.54], [-3.64, 0.64, 30.63], [-5.2, 1.88, 29.33], [-7.17, -0.54, 41.16], [-8.94, -1.72, 40.07], [-8.93, 0.63, 40.07], [-7.17, -2.94, 39.16], [-8.94, -0.54, 38.04], [-10.7, -1.74, 37.0], [-10.7, 0.66, 37.0], [-8.94, 1.86, 35.92], [-7.17, -0.54, 34.91], [-8.93, -1.73, 33.81], [-8.93, 0.66, 33.79], [-7.16, -2.9, 32.73], [-8.87, -0.54, 31.69], [-7.13, -1.76, 30.53], [-7.07, 0.64, 30.69], [-8.92, 1.72, 29.49]], "largest_force_eV_per_A": 0.079}, "notes_on_the_results": {"warnings": ["Alone, the slab of RuGa₂ has states deep in its gap, as a face that isn't fully reconstructed does. Its bare levels, the dipole and the work may therefore be far from a real surface's, and so may the line-up where the crystals hardly bond.", "The Fermi level has reached r²SCAN's own valence band, whose carriers hold it back, so the barriers are less sure. The edges are read just behind the relaxed atoms.", "A negative barrier's size isn't reliable, since the edges were corrected after the charge had settled, and the k-mesh misses the band's extremum. It means that there is little or no barrier, and that the other is about the gap."]}, "run_times": ["structure search with the learned potential PET-MAD and D3 (172 atoms): 254 s on 16 vCPUs (AMD EPYC).", "r²SCAN+rVV10 potentials and edges of a bulk crystal in our DFT code (6 atoms): 5 s on 16 vCPUs (AMD EPYC).", "HSE06 band edges of a bulk crystal in our DFT code (6 atoms): 21 s on 16 vCPUs (AMD EPYC).", "r²SCAN+rVV10 relaxation of a slab in our DFT code, 3 runs (64 to 172 atoms): 111 to 2,167 s each on 16 vCPUs (AMD EPYC).", "r²SCAN+rVV10 single point of a slab in our DFT code (172 atoms): 365 s on 60 vCPUs (AMD EPYC).", "r²SCAN+rVV10 single point of a slab in our DFT code, 2 runs (64 to 108 atoms): 153 to 252 s each on 16 vCPUs (AMD EPYC)."]}